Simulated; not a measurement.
{"material": "P6₃/mmc BN(0001) on P-1 Te₃SeO₈(001)", "family": "junctions of semiconductors and insulators", "design": {"substrate": "Te3SeO8", "film": "BN", "fit": 1}, "method": "One abrupt interface between two stoichiometric slabs in vacuum, at 0 K, with the film strained to the substrate. Indices are on the axes of each space group's standard setting. Each crystal was relaxed beforehand in r²SCAN+rVV10 in VASP. The learned potential PET-MAD ranked its faces and endings, and with D3 chose the arrangement, and but for magnetic metals and some other magnets set the film's thinning and inner displacements and each slab's far face, which DFT holds as they are. r²SCAN+rVV10 in our DFT code (PAW, 480 eV, dipole correction) relaxed up to 6 Å on each side of the interface, and the same atoms of each slab alone, for up to three pairs of endings. The values are those of the pair with the highest work of separation less the cost of its two cuts, which is the potential's less what the bare slabs gain in DFT. Band edges are those of the unstrained bulk crystals in HSE06, plus any spin–orbit shift from r²SCAN in VASP, lined up by the atoms' potentials in each slab's middle, and followed to the interface along any field there.", "check_against_measurements": {"summary": "The valence offsets were compared with published measurements on 103 pairs, whatever face was measured, and the conduction offsets on 40, many of them derived from measured gaps. They were 0.91 and 0.93 eV off (root mean square). Half of the valence offsets were within 0.38 eV, but 19 missed by over 1 eV, and the worst by 3.9 eV. Sorted afterwards, those with a face that is said to be made neutral by a partly filled plane, or with a warning of a field, did no better than predicting no change, and those with a gap of over 6 eV were about 1.2 eV off. The work and the dipole are unchecked. About a fifth of the library was added after this comparison: most of its magnets, ordered alloys and semimetals, every crystal of over 24 atoms, and those with Pr, Nd or a noble gas.", "properties": {"valence offset": {"bar": "missed, with a mean error in a change of 0.92 eV, against a bar of 0.35 and 1.76 for predicting no change", "least_change_taken_as_resolved": "0.95 eV"}, "conduction offset": {"bar": "missed, with a mean error in a change of 0.70 eV, against a bar of 0.35 and 1.42 for predicting no change", "least_change_taken_as_resolved": "0.95 eV"}}}, "warnings": ["Nothing tests how far the two crystals would react in time, or whether this interface could be grown. Other faces, endings or oxygen contents can give very different values."], "substrate": {"formula": "Te3SeO8", "space_group": "P-1", "lattice_lengths_A": [4.82, 6.884, 11.48], "face": "(001)", "cells_in_the_ending": 1, "outer_planes_before_relaxing": "SeO, O at 0.8 Å, TeO₂ at 1.5 Å, TeO₂ at 2.8 Å", "on_the_relaxed_bare_face": "each element's outermost atom lies at a depth of 0.0 Å for O, 0.2 Å for Se and 1.3 Å for Te", "hse06_gap_eV": 3.92, "r2scan_rvv10_gap_without_spin_orbit_coupling_eV": 3.23, "spin_orbit_coupling_included": true, "bare_ionisation_energy_eV": 6.85, "bare_electron_affinity_eV": 2.93}, "film": {"formula": "BN", "space_group": "P6_3/mmc", "lattice_lengths_A": [2.502, 2.502, 6.471], "face": "(0001)", "cells_in_the_ending": 1, "outer_planes_before_relaxing": "BN, BN at 3.2 Å", "on_the_relaxed_bare_face": "each element's outermost atom lies at a depth of 0.0 Å for B and 0.0 Å for N", "note": "The lattice lengths are the unstrained crystal's, and the bare levels the strained film's.", "hse06_gap_eV": 5.52, "r2scan_rvv10_gap_without_spin_orbit_coupling_eV": 4.72, "spin_orbit_coupling_included": false, "bare_ionisation_energy_eV": 6.3, "bare_electron_affinity_eV": 0.78}, "fit": "12 cells of BN(0001) on 2 of Te₃SeO₈(001), with [11-20] along [100], in 62.3 Å² and 240 atoms; the film is strained by −0.6% and −3.7% in the plane and −1.4% along its normal", "values": {"valence_offset_eV": 0.49, "conduction_offset_eV": 2.09, "work_of_separation_J_per_m2": 0.27, "shortest_distance_across_A": 2.92, "interface_dipole_eV": -0.06, "alignment": "staggered (type II), with the lower conduction edge in Te₃SeO₈ and the higher valence edge in BN"}, "standard_errors": {}, "definitions": {"valence_offset_eV": "The film's valence edge less the substrate's.", "conduction_offset_eV": "The film's conduction edge less the substrate's.", "work_of_separation_J_per_m2": "The energy to part the interface into two relaxed slabs, with the film still strained.", "shortest_distance_across_A": "The shortest distance between an atom of the substrate and one of the film.", "interface_dipole_eV": "How far joining raises the film's levels against the substrate's, from where a common vacuum level puts them."}, "search": ["the learned potential PET-MAD, with D3's dispersion, relaxed 32 placings, and has a work of separation of 0.30 J/m² for this one", "Te₃SeO₈ ends, before relaxing and in one cell of its face, in SeO, O at 0.8 Å, TeO₂ at 1.5 Å, TeO₂ at 2.8 Å", "BN ends, before relaxing and in one cell of its face, in BN, BN at 3.2 Å"], "other_endings": [], "bonding": "shortest distance across 2.92 Å (B–O, the film's atom first); contacts within 1.17 times their covalent radii and 0.7 Å of both atoms' shortest: none", "structure": {"cell_A": [[4.82, 0.0, 0.0], [-0.071, 12.923, 0.0], [0.0, 0.0, 53.76]], "symbols": "O Se O Te O O Te O O Te O O O O Te O O Te O O Te O Se O O Se O Te O O Te O O Te O O O O Te O O Te O O Te O Se O O Se O Te O O Te O O Te O O O O Te O O Te O O Te O Se O O Se O Te O O Te O O Te O O O O Te O O Te O O Te O Se O B N B N B N B N B N B N B N B N B N B N B N B N B N B N B N B N B N B N B N B N B N B N B N B N B N B N B N B N B N B N B N B N B N B N B N B N B N B N B N B N B N B N B N B N B N B N B N B N B N B N B N B N B N B N B N B N B N B N B N B N B N B N B N B N B N B N B N B N B N B N B N B N", "substrate_atoms": 96, "positions_from_the_learned_potential_A": [[1.8, 0.98, 6.9], [3.03, 2.13, 7.17], [2.15, 3.5, 7.72], [3.14, 6.08, 8.25], [4.73, 5.04, 8.3], [3.8, 1.57, 8.57], [0.9, 3.76, 9.54], [1.28, 0.81, 9.69], [2.18, 5.16, 9.8], [2.82, 1.0, 10.9], [2.34, 2.85, 10.95], [0.04, 4.71, 11.12], [1.69, 0.48, 12.37], [4.24, 2.31, 12.49], [3.73, 4.14, 12.57], [4.36, 0.02, 13.65], [0.45, 4.36, 13.75], [0.82, 1.39, 13.92], [2.76, 3.56, 14.88], [1.82, 0.09, 15.13], [0.97, 5.53, 15.18], [4.39, 1.63, 15.76], [3.5, 3.0, 16.32], [4.75, 4.16, 16.56], [1.99, 5.75, 18.07], [0.87, 0.44, 18.31], [4.79, 1.82, 18.86], [0.95, 4.38, 19.45], [2.55, 3.36, 19.5], [3.98, 6.35, 19.75], [3.54, 2.06, 20.7], [1.47, 5.55, 20.87], [0.01, 3.43, 20.97], [3.01, 5.77, 22.06], [0.12, 1.14, 22.14], [2.67, 2.97, 22.26], [1.87, 5.21, 23.52], [2.03, 0.6, 23.68], [1.52, 2.45, 23.71], [4.55, 4.75, 24.82], [3.06, 2.66, 24.93], [1.01, 6.16, 25.07], [0.56, 1.87, 26.01], [2.0, 4.89, 26.35], [3.58, 3.84, 26.37], [4.6, 6.41, 26.92], [1.3, 1.31, 27.43], [2.55, 2.45, 27.71], [4.17, 7.45, 6.9], [0.59, 8.59, 7.17], [4.52, 9.96, 7.72], [0.69, 12.54, 8.25], [2.29, 11.5, 8.3], [1.36, 8.03, 8.57], [3.28, 10.22, 9.54], [3.66, 7.27, 9.69], [4.56, 11.63, 9.8], [0.38, 7.46, 10.9], [4.71, 9.31, 10.95], [2.42, 11.17, 11.12], [4.07, 6.94, 12.37], [1.79, 8.77, 12.49], [1.29, 10.6, 12.57], [1.91, 6.48, 13.65], [2.82, 10.82, 13.75], [3.19, 7.85, 13.92], [0.31, 10.02, 14.88], [4.19, 6.55, 15.13], [3.34, 11.99, 15.18], [1.95, 8.09, 15.76], [1.05, 9.47, 16.32], [2.3, 10.62, 16.56], [4.37, 12.21, 18.07], [3.24, 6.9, 18.31], [2.34, 8.28, 18.86], [3.32, 10.84, 19.45], [0.1, 9.82, 19.5], [1.53, 12.81, 19.75], [1.1, 8.52, 20.7], [3.84, 12.02, 20.87], [2.38, 9.89, 20.97], [0.56, 12.23, 22.06], [2.5, 7.6, 22.14], [0.22, 9.43, 22.26], [4.25, 11.67, 23.52], [4.4, 7.06, 23.68], [3.9, 8.91, 23.71], [2.1, 11.21, 24.83], [0.61, 9.12, 24.94], [3.38, 12.62, 25.08], [2.94, 8.32, 25.99], [4.37, 11.35, 26.36], [1.13, 10.3, 26.37], [2.13, 12.86, 26.92], [3.67, 7.76, 27.41], [0.06, 8.93, 27.72], [2.98, 3.92, 46.86], [4.19, 4.65, 46.86], [4.2, 4.63, 43.58], [2.99, 3.9, 43.58], [2.99, 3.9, 40.3], [4.2, 4.63, 40.3], [4.2, 4.63, 37.1], [2.99, 3.9, 37.1], [3.0, 3.91, 33.81], [4.21, 4.64, 33.82], [4.22, 4.63, 30.5], [3.01, 3.9, 30.49], [1.79, 1.77, 46.86], [2.99, 2.5, 46.86], [3.0, 2.48, 43.58], [1.8, 1.75, 43.58], [1.8, 1.75, 40.3], [3.0, 2.48, 40.3], [3.0, 2.48, 37.1], [1.8, 1.75, 37.1], [1.81, 1.76, 33.81], [3.01, 2.49, 33.81], [3.02, 2.48, 30.51], [1.82, 1.75, 30.58], [0.57, 3.92, 46.86], [1.78, 4.65, 46.86], [1.79, 4.63, 43.58], [0.58, 3.9, 43.58], [0.58, 3.9, 40.3], [1.79, 4.63, 40.3], [1.79, 4.63, 37.1], [0.58, 3.9, 37.1], [0.59, 3.91, 33.81], [1.8, 4.64, 33.82], [1.81, 4.63, 30.5], [0.6, 3.9, 30.51], [4.2, 1.77, 46.86], [0.58, 2.5, 46.86], [0.59, 2.48, 43.58], [4.21, 1.75, 43.58], [4.21, 1.75, 40.3], [0.59, 2.48, 40.3], [0.59, 2.48, 37.1], [4.21, 1.75, 37.1], [4.22, 1.76, 33.81], [0.6, 2.49, 33.81], [0.61, 2.48, 30.54], [4.23, 1.75, 30.53], [2.94, 12.54, 46.86], [4.21, 0.34, 46.86], [4.22, 0.32, 43.58], [2.95, 12.52, 43.58], [2.95, 12.52, 40.3], [4.22, 0.32, 40.3], [4.22, 0.32, 37.1], [2.95, 12.52, 37.1], [2.95, 12.53, 33.82], [4.23, 0.33, 33.82], [4.24, 0.32, 30.52], [2.96, 12.52, 30.52], [1.74, 10.38, 46.86], [2.95, 11.11, 46.86], [2.96, 11.09, 43.58], [1.75, 10.36, 43.58], [1.75, 10.36, 40.3], [2.96, 11.09, 40.3], [2.96, 11.09, 37.1], [1.75, 10.36, 37.1], [1.76, 10.38, 33.84], [2.96, 11.1, 33.83], [2.97, 11.09, 30.51], [1.77, 10.36, 30.48], [0.53, 12.54, 46.86], [1.8, 0.34, 46.86], [1.81, 0.32, 43.58], [0.54, 12.52, 43.58], [0.54, 12.52, 40.3], [1.81, 0.32, 40.3], [1.81, 0.32, 37.1], [0.54, 12.52, 37.1], [0.54, 12.53, 33.82], [1.82, 0.34, 33.82], [1.83, 0.32, 30.55], [0.55, 12.52, 30.51], [4.15, 10.38, 46.86], [0.54, 11.11, 46.86], [0.55, 11.09, 43.58], [4.16, 10.36, 43.58], [4.16, 10.36, 40.3], [0.55, 11.09, 40.3], [0.55, 11.09, 37.1], [4.16, 10.36, 37.1], [4.17, 10.38, 33.83], [0.55, 11.1, 33.83], [0.56, 11.09, 30.51], [4.18, 10.36, 30.56], [2.96, 8.23, 46.86], [4.16, 8.96, 46.86], [4.17, 8.94, 43.58], [2.97, 8.21, 43.58], [2.97, 8.21, 40.3], [4.17, 8.94, 40.3], [4.17, 8.94, 37.1], [2.97, 8.21, 37.1], [2.98, 8.22, 33.84], [4.18, 8.95, 33.84], [4.2, 8.94, 30.59], [2.99, 8.21, 30.58], [1.77, 6.08, 46.86], [2.97, 6.8, 46.86], [2.98, 6.78, 43.58], [1.78, 6.05, 43.58], [1.78, 6.06, 40.3], [2.98, 6.79, 40.3], [2.98, 6.78, 37.1], [1.78, 6.06, 37.1], [1.79, 6.07, 33.83], [2.99, 6.8, 33.84], [3.0, 6.79, 30.56], [1.8, 6.06, 30.53], [0.55, 8.23, 46.86], [1.75, 8.96, 46.86], [1.76, 8.94, 43.58], [0.56, 8.21, 43.58], [0.56, 8.21, 40.3], [1.76, 8.94, 40.3], [1.76, 8.94, 37.1], [0.56, 8.21, 37.1], [0.57, 8.22, 33.84], [1.77, 8.95, 33.84], [1.78, 8.94, 30.56], [0.58, 8.21, 30.64], [4.18, 6.08, 46.86], [0.56, 6.8, 46.86], [0.57, 6.78, 43.58], [4.19, 6.05, 43.58], [4.19, 6.06, 40.3], [0.57, 6.79, 40.3], [0.57, 6.78, 37.1], [4.19, 6.06, 37.1], [4.2, 6.07, 33.83], [0.58, 6.8, 33.84], [0.59, 6.79, 30.58], [4.21, 6.06, 30.55]], "relaxed_positions_A": [[1.8, 0.98, 6.9], [3.03, 2.13, 7.17], [2.15, 3.5, 7.72], [3.14, 6.08, 8.25], [4.73, 5.04, 8.3], [3.8, 1.57, 8.57], [0.9, 3.76, 9.54], [1.28, 0.81, 9.69], [2.18, 5.16, 9.8], [2.82, 1.0, 10.9], [2.34, 2.85, 10.95], [0.04, 4.71, 11.12], [1.69, 0.48, 12.37], [4.24, 2.31, 12.49], [3.73, 4.14, 12.57], [4.36, 0.02, 13.65], [0.45, 4.36, 13.75], [0.82, 1.39, 13.92], [2.76, 3.56, 14.88], [1.82, 0.09, 15.13], [0.97, 5.53, 15.18], [4.39, 1.63, 15.76], [3.5, 3.0, 16.32], [4.75, 4.16, 16.56], [1.99, 5.75, 18.07], [0.87, 0.44, 18.31], [4.79, 1.82, 18.86], [0.95, 4.38, 19.45], [2.55, 3.36, 19.5], [3.98, 6.35, 19.75], [3.54, 2.06, 20.7], [1.47, 5.55, 20.87], [0.01, 3.43, 20.97], [3.01, 5.77, 22.06], [0.12, 1.14, 22.14], [2.67, 2.97, 22.26], [1.89, 5.21, 23.51], [2.05, 0.58, 23.64], [1.55, 2.42, 23.71], [4.56, 4.73, 24.81], [3.09, 2.63, 24.91], [1.02, 6.12, 25.08], [0.57, 1.86, 26.0], [2.01, 4.83, 26.3], [3.6, 3.8, 26.34], [4.57, 6.36, 26.89], [1.31, 1.3, 27.42], [2.58, 2.42, 27.66], [4.17, 7.45, 6.9], [0.59, 8.59, 7.17], [4.52, 9.96, 7.72], [0.69, 12.54, 8.25], [2.29, 11.5, 8.3], [1.36, 8.03, 8.57], [3.28, 10.22, 9.54], [3.66, 7.27, 9.69], [4.56, 11.63, 9.8], [0.38, 7.46, 10.9], [4.71, 9.31, 10.95], [2.42, 11.17, 11.12], [4.07, 6.94, 12.37], [1.79, 8.77, 12.49], [1.29, 10.6, 12.57], [1.91, 6.48, 13.65], [2.82, 10.82, 13.75], [3.19, 7.85, 13.92], [0.31, 10.02, 14.88], [4.19, 6.55, 15.13], [3.34, 11.99, 15.18], [1.95, 8.09, 15.76], [1.05, 9.47, 16.32], [2.3, 10.62, 16.56], [4.37, 12.21, 18.07], [3.24, 6.9, 18.31], [2.34, 8.28, 18.86], [3.32, 10.84, 19.45], [0.1, 9.82, 19.5], [1.53, 12.81, 19.75], [1.1, 8.52, 20.7], [3.84, 12.02, 20.87], [2.38, 9.89, 20.97], [0.56, 12.23, 22.06], [2.5, 7.6, 22.14], [0.22, 9.43, 22.26], [4.26, 11.68, 23.52], [4.43, 7.04, 23.64], [3.92, 8.88, 23.71], [2.1, 11.2, 24.81], [0.64, 9.09, 24.9], [3.38, 12.58, 25.08], [2.94, 8.3, 26.01], [4.37, 11.29, 26.3], [1.14, 10.26, 26.34], [2.09, 12.83, 26.9], [3.69, 7.74, 27.42], [0.12, 8.89, 27.67], [2.99, 3.91, 46.87], [4.19, 4.64, 46.87], [4.2, 4.62, 43.59], [3.0, 3.89, 43.59], [3.0, 3.89, 40.3], [4.2, 4.62, 40.3], [4.2, 4.62, 37.11], [3.0, 3.89, 37.11], [3.01, 3.94, 33.85], [4.22, 4.67, 33.85], [4.21, 4.65, 30.54], [3.01, 3.92, 30.54], [1.8, 1.76, 46.87], [3.0, 2.49, 46.87], [3.01, 2.46, 43.59], [1.81, 1.73, 43.59], [1.81, 1.74, 40.3], [3.01, 2.47, 40.3], [3.01, 2.46, 37.11], [1.81, 1.74, 37.11], [1.82, 1.79, 33.84], [3.02, 2.52, 33.85], [3.02, 2.49, 30.54], [1.81, 1.76, 30.6], [0.58, 3.91, 46.87], [1.78, 4.64, 46.87], [1.79, 4.62, 43.59], [0.59, 3.89, 43.59], [0.59, 3.89, 40.3], [1.79, 4.62, 40.3], [1.79, 4.62, 37.11], [0.59, 3.89, 37.11], [0.6, 3.94, 33.85], [1.8, 4.67, 33.85], [1.8, 4.65, 30.54], [0.6, 3.92, 30.52], [4.21, 1.76, 46.87], [0.59, 2.49, 46.87], [0.6, 2.46, 43.59], [4.22, 1.73, 43.59], [4.22, 1.74, 40.3], [0.6, 2.47, 40.3], [0.6, 2.46, 37.11], [4.22, 1.74, 37.11], [4.23, 1.79, 33.84], [0.61, 2.52, 33.84], [0.61, 2.49, 30.56], [4.22, 1.77, 30.55], [2.94, 12.53, 46.87], [4.22, 0.33, 46.87], [4.23, 0.31, 43.59], [2.95, 12.5, 43.59], [2.95, 12.51, 40.3], [4.23, 0.31, 40.3], [4.23, 0.31, 37.11], [2.95, 12.51, 37.11], [2.96, 12.56, 33.85], [4.24, 0.36, 33.85], [4.23, 0.34, 30.56], [2.96, 12.53, 30.57], [1.75, 10.37, 46.87], [2.95, 11.1, 46.87], [2.96, 11.08, 43.59], [1.76, 10.35, 43.59], [1.76, 10.35, 40.3], [2.96, 11.08, 40.3], [2.96, 11.08, 37.11], [1.76, 10.35, 37.11], [1.77, 10.41, 33.87], [2.97, 11.13, 33.87], [2.97, 11.11, 30.58], [1.77, 10.38, 30.58], [0.53, 12.53, 46.87], [1.81, 0.33, 46.87], [1.82, 0.31, 43.59], [0.54, 12.5, 43.59], [0.54, 12.51, 40.3], [1.82, 0.31, 40.3], [1.82, 0.31, 37.11], [0.54, 12.51, 37.11], [0.55, 12.56, 33.86], [1.83, 0.37, 33.85], [1.82, 0.34, 30.58], [0.55, 12.53, 30.56], [4.16, 10.37, 46.87], [0.54, 11.1, 46.87], [0.55, 11.08, 43.59], [4.17, 10.35, 43.59], [4.17, 10.35, 40.3], [0.55, 11.08, 40.3], [0.55, 11.08, 37.11], [4.17, 10.35, 37.11], [4.18, 10.41, 33.87], [0.56, 11.13, 33.87], [0.56, 11.11, 30.58], [4.18, 10.38, 30.62], [2.97, 8.22, 46.87], [4.17, 8.95, 46.87], [4.18, 8.93, 43.59], [2.98, 8.2, 43.59], [2.98, 8.2, 40.3], [4.18, 8.93, 40.3], [4.18, 8.93, 37.11], [2.98, 8.2, 37.11], [2.99, 8.25, 33.88], [4.19, 8.98, 33.88], [4.19, 8.96, 30.65], [2.99, 8.23, 30.65], [1.77, 6.06, 46.87], [2.98, 6.79, 46.87], [2.99, 6.77, 43.59], [1.78, 6.04, 43.59], [1.78, 6.05, 40.3], [2.99, 6.77, 40.3], [2.99, 6.77, 37.11], [1.78, 6.04, 37.11], [1.8, 6.1, 33.86], [3.0, 6.83, 33.87], [2.99, 6.8, 30.61], [1.79, 6.07, 30.58], [0.56, 8.22, 46.87], [1.76, 8.95, 46.87], [1.77, 8.93, 43.59], [0.57, 8.2, 43.59], [0.57, 8.2, 40.3], [1.77, 8.93, 40.3], [1.77, 8.93, 37.11], [0.57, 8.2, 37.11], [0.58, 8.25, 33.88], [1.78, 8.98, 33.88], [1.78, 8.95, 30.63], [0.57, 8.22, 30.68], [4.18, 6.06, 46.87], [0.57, 6.79, 46.87], [0.58, 6.77, 43.59], [4.19, 6.04, 43.59], [4.19, 6.05, 40.3], [0.58, 6.77, 40.3], [0.58, 6.77, 37.11], [4.19, 6.04, 37.11], [4.2, 6.1, 33.86], [0.59, 6.83, 33.87], [0.59, 6.8, 30.61], [4.2, 6.07, 30.57]], "largest_force_eV_per_A": 0.107}, "run_times": ["structure search with the learned potential PET-MAD and D3 (240 atoms): 1,099 s on 16 vCPUs (AMD EPYC).", "r²SCAN+rVV10 potentials and edges of a bulk crystal in our DFT code, 2 runs (4 to 24 atoms): 3 to 10 s each on 16 vCPUs (AMD EPYC).", "HSE06 band edges of a bulk crystal in our DFT code, 2 runs (4 to 24 atoms): 4 to 25 s each on 16 vCPUs (AMD EPYC).", "r²SCAN+rVV10 relaxation of a slab in our DFT code, 3 runs (96 to 240 atoms): 56 to 1,418 s each on 16 vCPUs (Intel Xeon).", "r²SCAN+rVV10 single point of a slab in our DFT code, 3 runs (96 to 240 atoms): 73 to 302 s each on 16 vCPUs (Intel Xeon)."]}